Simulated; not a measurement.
{"series": "Core-level shifts of the host's atoms around a guest on a site of O next to Zn on a site of Al in α-Al₂O₃", "what_changes": "the guest and the charge, and with them at times the shape or the kind of site", "about": "These values are gathered from the members' own records, and the series may have further members that aren't given here. A pair of members is compared in the methods that have both. The methods disagree on it if two put it in opposite orders, each by more than any stated margin, and it's otherwise too close to tell if one is within that margin. Signs are counted likewise. A percentage is null where the mean size is within the margin. Agreement between methods doesn't show that they're right.", "quantities": [{"quantity": "the Al 2p shift of the defect's own Al, or else of the one whose bonds it changes most, or if our count of bonds finds none, of the one within 5.5 Å that has the largest initial-state shift, against its own site in the perfect crystal (or, if it's on none, the mean of the sites), in eV", "methods_and_checks": ["Each is a ΔSCF shift in VASP, with a whole core hole, on r²SCAN's structure in a cell of 190 sites, and is positive for a higher binding energy. A small v is a vacancy. This method missed its lab check: r²SCAN's shifts of hosts' atoms were a mean 56% off those measured for the same bonds at surfaces, at interfaces and in films, mostly too large at charged defects and too small at neutral ones, and its shifts of guests were 89% off. That of Si–H in silicon had the wrong sign, and no metal's line was checked. In our tests on a few gas molecules, the frozen core of this PAW file for Al put two Al 2p shifts a mean 0.15 eV (12%) off all-electron ΔSCF's in PySCF."], "members": [{"member": "Cl_O–Zn_Al(0)", "note": "The Al is on or near a site of its own, 2.1 Å from the nearest part of the defect, and has 5 O at 1.78 to 2.01 Å and 1 Cl at 2.13 Å. Another Al's initial-state shift in r²SCAN is the other way, -0.19 eV against this one's +0.15.", "r²SCAN": 0.03, "HSE06": 0.03, "PBEsol": 0.01}, {"member": "F_O–Zn_Al(-2)", "note": "The Al is on or near a site of its own, 1.8 Å from the nearest part of the defect, and has 1 F at 1.77 Å and 5 O at 1.89 to 2.05 Å.", "r²SCAN": -0.7, "HSE06": -0.67, "PBEsol": -0.69}, {"member": "F_O–Zn_Al(0)", "note": "The Al is on or near a site of its own, 1.9 Å from the nearest part of the defect, and has 5 O at 1.84 to 1.95 Å and 1 F at 1.89 Å.", "r²SCAN": 0.43, "HSE06": 0.43, "PBEsol": 0.4}], "agreement": {"margin": 0.1, "all methods": {"on_each_member's_sign": {"agree": 2, "disagree": 0, "too_close_to_tell": 1}, "on_each_pair's_order": {"agree": 3, "disagree": 0}}, "HSE06 against r²SCAN": {"on_each_member's_sign": {"agree": 2, "disagree": 0, "too_close_to_tell": 1}, "on_each_pair's_order": {"agree": 3, "disagree": 0}, "mean_difference": 0.01, "mean_absolute_difference_as_percent_of_the_mean_size": 2.6, "mean_absolute_difference_in_changes_between_members_as_percent_of_their_mean_size": 2.7}, "PBEsol against r²SCAN": {"on_each_member's_sign": {"agree": 2, "disagree": 0, "too_close_to_tell": 1}, "on_each_pair's_order": {"agree": 3, "disagree": 0}, "mean_difference": -0.0133, "mean_absolute_difference_as_percent_of_the_mean_size": 5.2, "mean_absolute_difference_in_changes_between_members_as_percent_of_their_mean_size": 3.5}}}]}